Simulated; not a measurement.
{"series": "Reactions with HCOOH in the gas: addition, by its H–HCOO, at a precursor's O", "what_changes": "the precursor, which may be a fragment of one or the product of its earlier exchanges, and may never have been made", "about": "These values are gathered from the members' own records, and the series may have further members that aren't given here. A pair of members is compared in the methods that have both. The methods disagree on it if two put it in opposite orders, each by more than any stated margin, and it's otherwise too close to tell if one is within that margin. Signs are counted likewise. A percentage is null where the mean size is within the margin. Agreement between methods doesn't show that they're right.", "quantities": [{"quantity": "the reaction's enthalpy at 298 K, in kJ/mol", "methods_and_checks": ["Single points in def2-TZVPD in PySCF, on ωB97X-D3(BJ) structures (or in a few cases ωB97X-V's) that the learned potential OrbMol-v2 proposed, with harmonic thermal terms. Each is one reaction of free molecules in the gas, which was listed by rule, and the pair may react faster in another way. Against measurements on small molecules, ωB97M-V missed three of our five marks. Its reaction enthalpies are off by 7 kJ/mol on average (8%) in 27 cases with no transition metal, which passed, and by 20 (24%) in 14 with one, which missed. Its 16 rates of abstraction are off threefold on average, which passed. Its 12 other rates are off twentyfold, and their changes between like cases by 106%, which missed. The worst are its only two of transition metals: Ti(NMe2)4 with NH3 is ten million times too slow, for no known reason, and Fe(CO)4 with H2, which changes spin, 20,000 times too fast. Its 20 activation energies are off by 7 kJ/mol (42%), which missed. In that order CCSD(T), which lacks that Ti case, is off by 6%, 16%, elevenfold, eightfold and 21%. Four more cases have no calculated rate. Nearly all the rates are of silanes and germanes, and none is of Mo, W, Ru, Rh or Ir, nor of an exchange between centres, a silylation, an addition to an oxo or a transfer of O."], "members": [{"member": "MoO2Br2 + HCOOH → MoO(HCOO)(OH)Br2", "note": "Its own record has doubts.", "ωB97M-V": 2.2, "PW6B95-D3(BJ)": 2.7, "PBE0-D3(BJ)": 5.5, "r²SCAN-D4": -7.8}, {"member": "MoO2Cl2 + HCOOH → MoO(HCOO)(OH)Cl2", "note": "Its own record has doubts.", "ωB97M-V": 0.4, "PW6B95-D3(BJ)": 1.4, "PBE0-D3(BJ)": 3.6, "r²SCAN-D4": -10.8}, {"member": "MoOCl4 + HCOOH → Mo(HCOO)(OH)Cl4", "note": "Its own record has doubts.", "ωB97M-V": 92.1, "PW6B95-D3(BJ)": 76.9, "PBE0-D3(BJ)": 77.0, "r²SCAN-D4": 56.4}, {"member": "WO2Cl2 + HCOOH → WO(HCOO)(OH)Cl2", "note": "Its own record has doubts.", "ωB97M-V": -51.4, "PW6B95-D3(BJ)": -46.3, "PBE0-D3(BJ)": -43.7, "r²SCAN-D4": -52.9}, {"member": "WOCl4 + HCOOH → W(HCOO)(OH)Cl4", "note": "Its own record has doubts.", "ωB97M-V": 38.3, "PW6B95-D3(BJ)": 30.0, "PBE0-D3(BJ)": 30.2, "r²SCAN-D4": 17.2}, {"member": "WOF4 + HCOOH → W(HCOO)(OH)F4", "note": "Its own record has doubts. ", "ωB97M-V": 7.6, "PW6B95-D3(BJ)": 4.0, "PBE0-D3(BJ)": 6.1, "r²SCAN-D4": -5.6}], "agreement": {"margin": 4.0, "all methods": {"on_each_member's_sign": {"agree": 3, "disagree": 2, "too_close_to_tell": 1}, "on_each_pair's_order": {"agree": 12, "disagree": 0, "too_close_to_tell": 3}}, "PW6B95-D3(BJ) against ωB97M-V": {"on_each_member's_sign": {"agree": 3, "disagree": 0, "too_close_to_tell": 3}, "on_each_pair's_order": {"agree": 12, "disagree": 0, "too_close_to_tell": 3}, "mean_difference": -3.42, "mean_absolute_difference_as_percent_of_the_mean_size": 17.6, "mean_absolute_difference_in_changes_between_members_as_percent_of_their_mean_size": 16.0}, "PBE0-D3(BJ) against ωB97M-V": {"on_each_member's_sign": {"agree": 4, "disagree": 0, "too_close_to_tell": 2}, "on_each_pair's_order": {"agree": 12, "disagree": 0, "too_close_to_tell": 3}, "mean_difference": -1.75, "mean_absolute_difference_as_percent_of_the_mean_size": 20.3, "mean_absolute_difference_in_changes_between_members_as_percent_of_their_mean_size": 18.3}, "r²SCAN-D4 against ωB97M-V": {"on_each_member's_sign": {"agree": 3, "disagree": 1, "too_close_to_tell": 2}, "on_each_pair's_order": {"agree": 13, "disagree": 0, "too_close_to_tell": 2}, "mean_difference": -15.4, "mean_absolute_difference_as_percent_of_the_mean_size": 48.3, "mean_absolute_difference_in_changes_between_members_as_percent_of_their_mean_size": 24.7}}}, {"quantity": "the enthalpy of the fastest path's highest saddle over the free reactants at 298 K, in kJ/mol", "methods_and_checks": ["Single points in def2-TZVPD in PySCF, on ωB97X-D3(BJ) structures (or in a few cases ωB97X-V's) that the learned potential OrbMol-v2 proposed, with harmonic thermal terms. Each is one reaction of free molecules in the gas, which was listed by rule, and the pair may react faster in another way. Against measurements on small molecules, ωB97M-V missed three of our five marks. Its reaction enthalpies are off by 7 kJ/mol on average (8%) in 27 cases with no transition metal, which passed, and by 20 (24%) in 14 with one, which missed. Its 16 rates of abstraction are off threefold on average, which passed. Its 12 other rates are off twentyfold, and their changes between like cases by 106%, which missed. The worst are its only two of transition metals: Ti(NMe2)4 with NH3 is ten million times too slow, for no known reason, and Fe(CO)4 with H2, which changes spin, 20,000 times too fast. Its 20 activation energies are off by 7 kJ/mol (42%), which missed. In that order CCSD(T), which lacks that Ti case, is off by 6%, 16%, elevenfold, eightfold and 21%. Four more cases have no calculated rate. Nearly all the rates are of silanes and germanes, and none is of Mo, W, Ru, Rh or Ir, nor of an exchange between centres, a silylation, an addition to an oxo or a transfer of O."], "members": [{"member": "MoO2Br2 + HCOOH → MoO(HCOO)(OH)Br2", "note": "Its own record has doubts.", "ωB97M-V": 14.6, "PW6B95-D3(BJ)": 12.6, "PBE0-D3(BJ)": 8.8, "r²SCAN-D4": -1.5}, {"member": "MoO2Cl2 + HCOOH → MoO(HCOO)(OH)Cl2", "note": "Its own record has doubts.", "ωB97M-V": 10.8, "PW6B95-D3(BJ)": 9.5, "PBE0-D3(BJ)": 5.7, "r²SCAN-D4": -5.8}, {"member": "MoOCl4 + HCOOH → Mo(HCOO)(OH)Cl4", "note": "Its own record has doubts.", "ωB97M-V": 105.5, "PW6B95-D3(BJ)": 91.7, "PBE0-D3(BJ)": 91.2, "r²SCAN-D4": 70.6}, {"member": "RuO4 + HCOOH → RuO3(HCOO)(OH)", "note": "Its own record has doubts.", "ωB97M-V": 103.6, "PW6B95-D3(BJ)": 106.7, "PBE0-D3(BJ)": 106.3, "r²SCAN-D4": 100.7}, {"member": "WO2Cl2 + HCOOH → WO(HCOO)(OH)Cl2", "note": "Its own record has doubts.", "ωB97M-V": -34.7, "PW6B95-D3(BJ)": -33.1, "PBE0-D3(BJ)": -36.1, "r²SCAN-D4": -43.2}, {"member": "WOCl4 + HCOOH → W(HCOO)(OH)Cl4", "note": "Its own record has doubts.", "ωB97M-V": 51.7, "PW6B95-D3(BJ)": 43.3, "PBE0-D3(BJ)": 44.2, "r²SCAN-D4": 30.1}], "agreement": {"margin": 4.0, "all methods": {"on_each_member's_sign": {"agree": 4, "disagree": 1, "too_close_to_tell": 1}, "on_each_pair's_order": {"agree": 13, "disagree": 0, "too_close_to_tell": 2}}, "PW6B95-D3(BJ) against ωB97M-V": {"on_each_member's_sign": {"agree": 6, "disagree": 0}, "on_each_pair's_order": {"agree": 13, "disagree": 0, "too_close_to_tell": 2}, "mean_difference": -3.47, "mean_absolute_difference_as_percent_of_the_mean_size": 9.4, "mean_absolute_difference_in_changes_between_members_as_percent_of_their_mean_size": 11.3}, "PBE0-D3(BJ) against ωB97M-V": {"on_each_member's_sign": {"agree": 6, "disagree": 0}, "on_each_pair's_order": {"agree": 13, "disagree": 0, "too_close_to_tell": 2}, "mean_difference": -5.23, "mean_absolute_difference_as_percent_of_the_mean_size": 11.5, "mean_absolute_difference_in_changes_between_members_as_percent_of_their_mean_size": 10.2}, "r²SCAN-D4 against ωB97M-V": {"on_each_member's_sign": {"agree": 4, "disagree": 1, "too_close_to_tell": 1}, "on_each_pair's_order": {"agree": 13, "disagree": 0, "too_close_to_tell": 2}, "mean_difference": -16.8, "mean_absolute_difference_as_percent_of_the_mean_size": 31.3, "mean_absolute_difference_in_changes_between_members_as_percent_of_their_mean_size": 19.7}}}]}